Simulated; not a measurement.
{"formula": "MnZr4Se8", "space_group": "C2/m", "property": "magnetic ground state among collinear orders", "method": {"name": "r²SCAN", "program": "dft", "known_error": "On metals of V to Ni other than oxides and halides in our tests, it told rightly whether a magnet has a net moment or is an antiferromagnet in 82 of 96, made strong magnets' net moments 14% too large on average, and gave moments to 13 of 22 that have no magnetic order. Its competing phases and elements may have used any of our builds. Put on one zero, their energies agreed within 0.13 meV per atom in nine of ten, but about one magnetic run in fifty ended in another state."}, "notes": ["The moments are spins alone, and a site's is that within a sphere whose radius is about 0.4 of its atom's shortest bond.", "A label such as Zr2 counts that element's sites, in the structure's order.", "Plain r²SCAN's moments in the antiferromagnetic metals that we tested were about right where the measured ones are large, but 1 to 2 μB too high where those are about 2 μB or less. Plain r²SCAN also gives moments, small or large, to many metals that have no magnetic order.", "Without a U, r²SCAN can turn an insulating sulfide or selenide with moments into a metal, as r²SCAN did GaV₄S₈ in our tests, though most such metals had no gap in HSE06 either."], "caution": "Some of these results are doubtful; see the notes after them.", "values": {"magnetic_order": "antiferromagnetic", "kind_of_order_is_decided_in_this_method": false, "net_moment_μB_per_formula_unit": 0.0, "site_moments_μB": {"Mn": [4.18, -4.18], "Zr2": [0.12, -0.12]}, "list_of_orders": [{"order": "parallel spins", "energy_meV_per_magnetic_atom": 0}, {"order": "spins opposed in half of the Mn–Mn pairs at 7.38 Å and half at 7.55 Å", "energy_meV_per_magnetic_atom": 0.2}, {"order": "the ground state's order (spins opposed in none of the Mn–Mn pairs at 7.38 Å and all at 7.55 Å)", "energy_meV_per_magnetic_atom": 2.7}, {"order": "spins opposed in half of the Mn–Mn pairs at 7.38 Å and all at 7.55 Å", "energy_meV_per_magnetic_atom": 15.5}, {"order": "spins opposed in all of the Mn–Mn pairs at 7.38 Å and all at 7.55 Å", "energy_meV_per_magnetic_atom": 25}]}, "structure": {"cell": {"a": 12.674, "b": 7.558, "c": 9.076, "beta": 133.99}, "sites": [["Mn", "2a", 0, 0, 0], ["Zr", "4h", 0, 0.2581, 0.5], ["Zr", "4i", 0.255, 0, 0.005], ["Se", "4i", 0.0402, 0, 0.3323], ["Se", "4i", 0.4549, 0, 0.6661], ["Se", "8j", 0.2057, 0.2494, 0.1685]], "relaxed_in": "r²SCAN", "starting_structure": "a guess, made by putting other elements into another crystal's structure, and relaxing or resizing it with learned potentials"}, "ground_state": {"method": "r²SCAN", "program": "dft", "energy_above_hull_meV_per_atom": 0}, "notes_on_the_results": {"notes": ["By their coarse meshes of k-points, the list's energies can be several meV off.", "The magnetic order is undecided, since the orders that were compared may have ended in different structures or states. The values are for the one that ends lowest. Spins are parallel out to 7.38 Å, and opposed in 2/3 of the Mn–Mn pairs at 7.55 Å and in all at 9.08 Å. The spins form alternating (001) layers, 6.5 Å apart. With its spins parallel, the net moment is 3.89 μB per formula unit, which counts the spin outside the spheres too.", "This is the lowest state found from six collinear starts. The list's distances and energies, per Mn, are from rougher runs with fewer k-points, on the structure relaxed from parallel spins. With the two compared states relaxed and with the full k-points, this state lies 10.8 meV per Mn below parallel spins. The list leaves out further states, from +33 up.", "The spins lie far apart for so large a coupling. So the final difference probably comes from a distortion or a state that only one of the orders reached."]}}